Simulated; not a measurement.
{"material": "amorphous Si₇₂Mg₂₈ oxynitride with 21% N", "family": "silicate, aluminate and oxynitride glasses", "design": {"Al": 0, "Mg": 28, "Sr": 0, "La": 0, "Y": 0, "Sc": 0, "Ta": 0, "Ti": 0, "nitrogen": 21}, "nominal_atomic_percent": {"Si": 28.16, "Mg": 10.95, "O": 48.1, "N": 12.79}, "method": "One small cell of this glass, which a learned potential quenched from the melt. r²SCAN in the DFT code relaxed the atoms without spin, in a cell whose volume the potential had set, and HSE06 was run on the result. A gap lies between a cell's highest filled and lowest empty levels at Γ, so tail and defect states count. The formation energy is from the elements' crystals and O₂ and N₂ molecules, with no correction. The quench is many orders of magnitude faster than any real melt's, and the glass has no hydrogen or pores, so a deposited film may be denser or lighter. This composition may crystallise, unmix or lose nitrogen when it is really melted.", "check_against_measurements": "None of these values has been checked against measurements.", "atoms_in_the_cell": {"Mg": 9, "N": 10, "O": 38, "Si": 22}, "shows_crystalline_order": false, "formation_energy_ev_per_atom": -2.449, "r2scan_gap_ev": 3.685, "hse06_gap_ev": 4.621, "relaxation": {"converged": true, "steps": 5, "energy_change_ev": -0.116, "largest_force_left_ev_per_angstrom": 0.057}, "structure_from_the_learned_potential": {"cubic_cell_side_angstrom": 10.006, "positions_angstrom": {"Mg": [[3.694, 6.519, 2.138], [0.958, 4.099, 9.801], [5.574, 1.132, 8.858], [4.012, 3.192, 0.783], [8.263, 4.575, 1.014], [6.854, 1.51, 5.656], [9.32, 0.399, 6.634], [9.901, 6.996, 2.084], [5.994, 8.837, 2.399]], "N": [[1.991, 9.586, 1.089], [6.082, 5.699, 4.44], [1.227, 9.651, 5.862], [6.979, 8.339, 4.141], [5.951, 9.825, 7.102], [6.951, 7.016, 6.834], [9.775, 8.774, 3.36], [7.071, 4.277, 8.103], [9.643, 8.267, 0.434], [6.196, 2.88, 4.285]], "O": [[5.551, 6.986, 2.133], [8.609, 8.855, 7.822], [2.337, 8.397, 3.734], [4.775, 7.896, 5.547], [1.036, 9.794, 8.593], [8.416, 6.344, 9.05], [8.08, 6.221, 2.275], [1.808, 4.954, 6.174], [0.573, 6.954, 5.088], [6.897, 8.398, 9.345], [2.286, 0.924, 3.561], [0.075, 4.873, 1.438], [3.293, 8.819, 7.462], [7.371, 1.648, 9.641], [4.096, 9.204, 2.106], [1.124, 7.339, 7.48], [4.693, 5.68, 8.377], [3.687, 4.217, 4.363], [2.099, 5.36, 8.971], [2.101, 3.387, 1.338], [1.148, 3.869, 3.805], [4.342, 0.034, 9.623], [7.601, 0.035, 2.142], [3.881, 0.463, 5.568], [5.3, 2.089, 1.746], [9.3, 5.419, 6.831], [8.354, 0.515, 4.895], [9.207, 3.475, 9.362], [2.089, 2.391, 5.722], [8.212, 1.939, 7.189], [4.816, 2.977, 8.891], [9.672, 0.943, 0.638], [5.039, 3.948, 6.442], [7.938, 2.576, 1.989], [1.905, 6.043, 2.547], [6.398, 4.456, 2.037], [4.038, 5.14, 0.8], [3.467, 7.48, 0.095]], "Si": [[2.566, 9.612, 2.675], [6.263, 7.245, 5.216], [6.93, 8.564, 7.668], [2.22, 3.883, 5.025], [4.496, 9.227, 6.43], [6.371, 2.885, 2.614], [6.589, 5.953, 2.778], [5.283, 4.189, 4.859], [8.262, 9.359, 3.747], [2.359, 0.887, 5.196], [0.886, 8.432, 4.52], [0.557, 9.631, 0.206], [1.404, 4.507, 2.319], [8.028, 2.848, 8.502], [7.889, 5.74, 7.604], [5.343, 4.225, 8.001], [8.151, 1.225, 1.095], [0.724, 6.12, 6.465], [8.508, 7.955, 9.334], [3.498, 5.899, 9.493], [3.515, 9.074, 0.471], [1.687, 8.861, 7.404]]}}, "structure_relaxed_by_dft": {"cubic_cell_side_angstrom": 10.006, "positions_angstrom": {"Mg": [[3.701, 6.495, 2.141], [0.97, 4.11, 9.798], [5.569, 1.135, 8.875], [4.011, 3.186, 0.793], [8.274, 4.558, 1.07], [6.892, 1.575, 5.641], [9.293, 0.393, 6.622], [9.919, 6.963, 2.078], [5.993, 8.822, 2.398]], "N": [[1.988, 9.598, 1.099], [6.077, 5.696, 4.444], [1.211, 9.654, 5.859], [6.993, 8.329, 4.134], [5.937, 9.819, 7.133], [6.943, 7.021, 6.842], [9.781, 8.797, 3.34], [7.075, 4.27, 8.105], [9.68, 8.233, 0.41], [6.175, 2.881, 4.268]], "O": [[5.546, 6.984, 2.137], [8.587, 8.87, 7.812], [2.354, 8.402, 3.743], [4.776, 7.899, 5.545], [1.05, 9.793, 8.6], [8.431, 6.338, 9.035], [8.088, 6.236, 2.285], [1.787, 4.961, 6.163], [0.559, 6.969, 5.074], [6.904, 8.364, 9.361], [2.31, 0.939, 3.571], [0.082, 4.876, 1.438], [3.274, 8.794, 7.451], [7.373, 1.656, 9.648], [4.093, 9.207, 2.098], [1.077, 7.354, 7.474], [4.684, 5.669, 8.364], [3.682, 4.215, 4.375], [2.112, 5.368, 8.987], [2.116, 3.409, 1.323], [1.152, 3.872, 3.794], [4.3, 0.058, 9.615], [7.602, 0.033, 2.143], [3.867, 0.458, 5.588], [5.327, 2.088, 1.714], [9.28, 5.435, 6.797], [8.344, 0.521, 4.884], [9.231, 3.459, 9.364], [2.085, 2.4, 5.731], [8.208, 1.944, 7.197], [4.822, 2.973, 8.892], [9.662, 0.934, 0.632], [5.052, 3.919, 6.45], [7.955, 2.579, 2.014], [1.912, 6.032, 2.53], [6.392, 4.464, 2.044], [4.055, 5.129, 0.799], [3.467, 7.484, 0.087]], "Si": [[2.576, 9.62, 2.684], [6.266, 7.242, 5.214], [6.911, 8.558, 7.694], [2.207, 3.89, 5.015], [4.491, 9.216, 6.44], [6.366, 2.893, 2.604], [6.596, 5.954, 2.783], [5.284, 4.186, 4.871], [8.263, 9.361, 3.744], [2.356, 0.898, 5.205], [0.884, 8.438, 4.497], [0.551, 9.626, 0.217], [1.407, 4.504, 2.303], [8.04, 2.85, 8.518], [7.885, 5.737, 7.606], [5.34, 4.224, 8.009], [8.15, 1.237, 1.11], [0.704, 6.129, 6.447], [8.528, 7.941, 9.323], [3.514, 5.887, 9.499], [3.51, 9.066, 0.471], [1.671, 8.857, 7.4]]}}, "run_times": ["a learned potential's quench at 7 K/ps in LAMMPS, 4 melts to a run, 4 runs (399 to 404 atoms): 4,891 to 6,106 s each on 4 vCPUs (AMD EPYC).", "a learned potential's quench of 6 small cells in LAMMPS (79 atoms): 407 s on 4 vCPUs (AMD EPYC).", "r²SCAN relaxation, 6 runs (77 to 79 atoms): 17 to 69 s each on 16 vCPUs (AMD EPYC, Intel Xeon).", "r²SCAN single point, 6 runs (77 to 79 atoms): 5 to 11 s each on 16 vCPUs (AMD EPYC).", "HSE06 single point, 6 runs (77 to 79 atoms): 11 to 23 s each on 16 vCPUs (AMD EPYC, Intel Xeon)."]}